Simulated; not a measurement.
{"material": "P2₁/m In₆S₇(001) on Pnma MgB₄(100)", "family": "junctions of semiconductors and insulators", "design": {"substrate": "MgB4", "film": "In6S7", "fit": 1}, "method": "One abrupt interface between two stoichiometric slabs in vacuum, at 0 K, with the film strained to the substrate. Indices are on the axes of each space group's standard setting. Each crystal was relaxed beforehand in r²SCAN+rVV10 in VASP. The learned potential PET-MAD ranked its faces and endings, and with D3 chose the arrangement, and but for magnetic metals and some other magnets set the film's thinning and inner displacements and each slab's far face, which DFT holds as they are. r²SCAN+rVV10 in our DFT code (PAW, 480 eV, dipole correction) relaxed up to 6 Å on each side of the interface, and the same atoms of each slab alone, for up to three pairs of endings. The values are those of the pair with the highest work of separation less the cost of its two cuts, which is the potential's less what the bare slabs gain in DFT. Band edges are those of the unstrained bulk crystals in HSE06, plus any spin–orbit shift, lined up by the atoms' potentials in each slab's middle, and followed to the interface along any field there. The spin–orbit shifts of In₆S₇ are from r²SCAN in VASP. A bare slab's levels follow its field only until a band edge reaches the Fermi level, but the dipole follows it all the way, as the joined cell's levels do.", "check_against_measurements": {"summary": "The valence offsets were compared with published measurements on 103 pairs, whatever face was measured, and the conduction offsets on 40, many of them derived from measured gaps. They were 0.91 and 0.93 eV off (root mean square). Half of the valence offsets were within 0.38 eV, but 19 missed by over 1 eV, and the worst by 3.9 eV. Sorted afterwards, those with a face that is said to be made neutral by a partly filled plane, or with a warning of a field, did no better than predicting no change, and those with a gap of over 6 eV were about 1.2 eV off. The work and the dipole are unchecked. About a fifth of the library was added after this comparison: most of its magnets, ordered alloys and semimetals, every crystal of over 24 atoms, and those with Pr, Nd or a noble gas.", "properties": {"valence offset": {"bar": "missed, with a mean error in a change of 0.92 eV, against a bar of 0.35 and 1.76 for predicting no change", "least_change_taken_as_resolved": "0.95 eV"}, "conduction offset": {"bar": "missed, with a mean error in a change of 0.70 eV, against a bar of 0.35 and 1.42 for predicting no change", "least_change_taken_as_resolved": "0.95 eV"}}}, "warnings": ["Only those faces of In₆S₇ that have small cells were tried, so it may have one of lower energy.", "Nothing tests how far the two crystals would react in time, or whether this interface could be grown. Other faces, endings or oxygen contents can give very different values."], "caution": "Some of these results are doubtful; see the notes after them.", "substrate": {"formula": "MgB4", "space_group": "Pnma", "lattice_lengths_A": [5.467, 4.377, 7.393], "face": "(100)", "cells_in_the_ending": 1, "outer_planes_before_relaxing": "MgB, B₂ at 0.5 Å, B at 1.0 Å, B at 1.3 Å", "on_the_relaxed_bare_face": "each element's outermost atom lies at a depth of 0.0 Å for B and 0.0 Å for Mg", "hse06_gap_eV": 0.66, "r2scan_rvv10_gap_without_spin_orbit_coupling_eV": 0.44, "spin_orbit_coupling_included": false, "bare_ionisation_energy_eV": null, "bare_electron_affinity_eV": null}, "film": {"formula": "In6S7", "space_group": "P2_1/m", "lattice_lengths_A": [9.13, 3.886, 17.212], "face": "(001)", "cells_in_the_ending": 1, "outer_planes_before_relaxing": "S, In at 0.9 Å, S at 1.6 Å, In at 2.1 Å (the cut goes through a plane of S₂, and leaves it partly filled, with S)", "on_the_relaxed_bare_face": "each element's outermost atom lies at a depth of 0.0 Å for S and 1.1 Å for In", "note": "The lattice lengths are the unstrained crystal's, and the bare levels the strained film's.", "hse06_gap_eV": 0.71, "r2scan_rvv10_gap_without_spin_orbit_coupling_eV": 0.34, "spin_orbit_coupling_included": true, "bare_ionisation_energy_eV": 5.6, "bare_electron_affinity_eV": 4.9}, "fit": "2 cells of In₆S₇(001) on 2 of MgB₄(100), with [010] along [001], in 64.7 Å² and 264 atoms; the film is strained by −4.1% and −4.9% in the plane and +4.9% along its normal", "values": {"valence_offset_eV": -1.13, "conduction_offset_eV": -1.09, "work_of_separation_J_per_m2": 0.55, "shortest_distance_across_A": 1.97, "interface_dipole_eV": 1.49, "alignment": "a broken gap (type III), with the lower conduction edge in In₆S₇ and the higher valence edge in MgB₄"}, "standard_errors": {"valence_offset_eV": 0.2, "conduction_offset_eV": 0.2, "interface_dipole_eV": 0.2}, "definitions": {"valence_offset_eV": "The film's valence edge less the substrate's.", "conduction_offset_eV": "The film's conduction edge less the substrate's.", "work_of_separation_J_per_m2": "The energy to part the interface into two relaxed slabs, with the film still strained.", "shortest_distance_across_A": "The shortest distance between an atom of the substrate and one of the film.", "interface_dipole_eV": "How far joining raises the film's levels against the substrate's, from where a common vacuum level puts them.", "standard_errors": "Rough allowances for tied endings, a field in a slab, charge in r²SCAN's bands or a semimetal's gap on the k-mesh. They aren't statistical, and leave out the method's own error."}, "search": ["the learned potential PET-MAD, with D3's dispersion, relaxed 32 placings, and has a work of separation of 0.63 J/m² for this one", "MgB₄ ends, before relaxing and in one cell of its face, in MgB, B₂ at 0.5 Å, B at 1.0 Å, B at 1.3 Å", "In₆S₇ ends, before relaxing and in one cell of its face, in S, In at 0.9 Å, S at 1.6 Å, In at 2.1 Å (the cut goes through a plane of S₂, and leaves it partly filled, with S)"], "other_endings": [], "bonding": "shortest distance across 1.97 Å (S–B, the film's atom first); contacts within 1.17 times their covalent radii and 0.7 Å of both atoms' shortest: S–B 1.5 per nm² at 1.97 Å, In–B 1.5 per nm² at 2.41 Å, S–Mg 3.1 per nm² at 2.43–2.66 Å", "structure": {"cell_A": [[0.0, 7.393, 0.0], [-8.754, 0.0, 0.0], [0.0, 0.0, 71.68]], "symbols": "Mg B B B B B B B B Mg Mg B B B B B B B B Mg Mg B B B B B B B B Mg Mg B B B B B B B B Mg Mg B B B B B B B B Mg Mg B B B B B B B B Mg Mg B B B B B B B B Mg Mg B B B B B B B B Mg Mg B B B B B B B B Mg Mg B B B B B B B B Mg Mg B B B B B B B B Mg Mg B B B B B B B B Mg Mg B B B B B B B B Mg Mg B B B B B B B B Mg Mg B B B B B B B B Mg Mg B B B B B B B B Mg S In S In S In S In S In S S In In S S In S In S In S In S In S S In S In S In S In S In S S In In S S In S In S In S In S In S S In S In S In S In S In S S In In S S In S In S In S In S In S S In S In S In S In S In S S In In S S In S In S In S In S In S", "substrate_atoms": 160, "positions_from_the_learned_potential_A": [[-3.28, 6.39, 7.15], [-3.29, 2.84, 7.15], [-4.1, 4.25, 7.18], [-2.47, 4.25, 7.18], [-3.28, 1.24, 7.64], [-1.1, 5.04, 7.61], [-0.26, 0.55, 8.4], [-1.93, 0.55, 8.4], [-1.1, 6.38, 8.69], [-1.1, 2.72, 8.37], [-3.28, 4.65, 9.45], [-3.28, 1.08, 9.47], [-4.12, 6.91, 9.78], [-2.44, 6.91, 9.77], [-3.28, 2.53, 10.33], [-1.1, 6.22, 10.55], [-0.26, 3.22, 11.06], [-1.93, 3.23, 11.06], [-1.09, 4.79, 11.52], [-1.09, 1.03, 11.56], [-3.28, 6.37, 12.05], [-3.28, 2.6, 12.09], [-4.12, 4.16, 12.53], [-2.44, 4.16, 12.53], [-3.28, 1.13, 13.01], [-1.09, 4.82, 13.33], [-0.25, 0.46, 13.81], [-1.93, 0.46, 13.81], [-1.09, 6.3, 14.25], [-1.09, 2.67, 14.29], [-3.28, 4.72, 14.78], [-3.28, 1.09, 14.82], [-4.12, 6.93, 15.27], [-2.44, 6.93, 15.27], [-3.28, 2.57, 15.74], [-1.09, 6.27, 16.06], [-0.25, 3.23, 16.54], [-1.93, 3.23, 16.54], [-1.09, 4.79, 16.98], [-1.09, 1.03, 17.03], [-3.28, 6.37, 17.51], [-3.28, 2.6, 17.56], [-4.12, 4.16, 18.0], [-2.44, 4.16, 18.0], [-3.28, 1.13, 18.48], [-1.09, 4.82, 18.8], [-0.25, 0.46, 19.27], [-1.93, 0.46, 19.27], [-1.09, 6.3, 19.72], [-1.09, 2.67, 19.76], [-3.28, 4.72, 20.25], [-3.28, 1.09, 20.29], [-4.12, 6.93, 20.73], [-2.44, 6.93, 20.73], [-3.28, 2.57, 21.21], [-1.09, 6.27, 21.53], [-0.25, 3.23, 22.01], [-1.93, 3.23, 22.01], [-1.09, 4.79, 22.45], [-1.09, 1.03, 22.49], [-3.28, 6.38, 23.07], [-3.28, 2.62, 23.05], [-4.12, 4.17, 23.48], [-2.44, 4.17, 23.49], [-3.27, 1.19, 24.01], [-1.09, 4.86, 24.24], [-0.25, 0.49, 24.79], [-1.93, 0.49, 24.78], [-1.09, 6.32, 25.13], [-1.04, 2.71, 25.21], [-3.25, 4.72, 26.04], [-3.27, 1.03, 25.85], [-4.12, 6.89, 26.18], [-2.43, 6.91, 26.21], [-3.27, 2.43, 26.82], [-1.09, 6.19, 26.96], [-0.28, 3.18, 27.42], [-1.9, 3.13, 27.47], [-1.1, 4.59, 27.51], [-0.79, 0.95, 27.89], [-7.66, 6.39, 7.15], [-7.66, 2.84, 7.15], [-8.48, 4.25, 7.18], [-6.85, 4.25, 7.18], [-7.66, 1.24, 7.64], [-5.48, 5.04, 7.61], [-4.64, 0.55, 8.4], [-6.3, 0.55, 8.4], [-5.47, 6.38, 8.69], [-5.47, 2.72, 8.37], [-7.66, 4.65, 9.45], [-7.66, 1.08, 9.47], [-8.5, 6.91, 9.78], [-6.82, 6.91, 9.77], [-7.66, 2.53, 10.33], [-5.47, 6.22, 10.55], [-4.64, 3.22, 11.06], [-6.31, 3.23, 11.06], [-5.47, 4.79, 11.52], [-5.47, 1.03, 11.56], [-7.66, 6.37, 12.05], [-7.66, 2.6, 12.09], [-8.5, 4.16, 12.53], [-6.82, 4.16, 12.53], [-7.66, 1.13, 13.01], [-5.47, 4.82, 13.33], [-4.63, 0.46, 13.81], [-6.31, 0.46, 13.81], [-5.47, 6.3, 14.25], [-5.47, 2.67, 14.29], [-7.66, 4.72, 14.78], [-7.66, 1.09, 14.82], [-8.5, 6.93, 15.27], [-6.82, 6.93, 15.27], [-7.66, 2.57, 15.74], [-5.47, 6.27, 16.06], [-4.63, 3.23, 16.54], [-6.31, 3.23, 16.54], [-5.47, 4.79, 16.98], [-5.47, 1.03, 17.03], [-7.66, 6.37, 17.51], [-7.66, 2.6, 17.56], [-8.5, 4.16, 18.0], [-6.82, 4.16, 18.0], [-7.66, 1.13, 18.48], [-5.47, 4.82, 18.8], [-4.63, 0.46, 19.27], [-6.31, 0.46, 19.27], [-5.47, 6.3, 19.72], [-5.47, 2.67, 19.76], [-7.66, 4.72, 20.25], [-7.66, 1.09, 20.29], [-8.5, 6.93, 20.73], [-6.82, 6.93, 20.73], [-7.66, 2.57, 21.21], [-5.47, 6.27, 21.53], [-4.63, 3.23, 22.01], [-6.31, 3.23, 22.01], [-5.47, 4.79, 22.45], [-5.47, 1.03, 22.49], [-7.66, 6.38, 23.11], [-7.66, 2.63, 23.06], [-8.5, 4.18, 23.49], [-6.83, 4.19, 23.47], [-7.66, 1.19, 24.02], [-5.47, 4.87, 24.21], [-4.62, 0.5, 24.77], [-6.31, 0.47, 24.77], [-5.46, 6.32, 25.09], [-5.64, 2.72, 25.01], [-7.65, 4.78, 26.48], [-7.65, 1.04, 25.88], [-8.49, 6.89, 26.18], [-6.81, 6.87, 26.17], [-7.63, 2.45, 26.96], [-5.46, 6.17, 26.91], [-4.66, 3.21, 27.09], [-6.21, 3.2, 27.29], [-5.35, 4.67, 27.7], [-5.46, 1.03, 27.51], [-5.68, 6.59, 64.53], [-7.18, 4.74, 63.49], [-0.18, 6.59, 63.35], [-4.43, 6.59, 62.37], [-5.8, 4.74, 61.31], [-1.85, 6.59, 61.48], [-1.06, 4.74, 59.96], [-7.39, 6.58, 59.61], [-3.98, 6.59, 58.57], [-2.5, 4.74, 57.69], [-6.89, 4.74, 57.42], [-1.07, 6.59, 56.38], [-5.42, 6.58, 56.45], [-8.24, 4.78, 55.24], [-3.84, 4.77, 55.3], [-6.77, 6.62, 54.27], [-2.41, 6.61, 53.99], [-0.93, 4.76, 53.12], [-6.46, 4.75, 51.89], [-3.93, 6.6, 51.85], [-3.03, 4.75, 50.4], [-7.96, 6.59, 50.06], [-0.65, 4.73, 49.07], [-4.9, 4.75, 48.59], [-6.55, 6.6, 47.85], [-2.17, 6.6, 47.09], [-8.09, 4.75, 46.92], [-3.71, 4.75, 46.16], [-5.35, 6.6, 45.43], [-0.85, 6.62, 44.94], [-2.29, 4.76, 43.95], [-7.23, 6.6, 43.62], [-6.33, 4.75, 42.16], [-3.8, 6.6, 42.12], [-0.57, 6.59, 40.9], [-7.85, 4.74, 40.02], [-3.48, 4.74, 39.75], [-6.42, 6.59, 38.71], [-2.02, 6.58, 38.78], [-4.83, 4.78, 37.56], [-0.44, 4.77, 37.63], [-3.37, 6.62, 36.59], [-7.75, 6.61, 36.32], [-6.28, 4.76, 35.45], [-2.75, 4.74, 34.47], [-0.41, 6.64, 34.0], [-8.35, 4.76, 32.56], [-4.28, 6.57, 32.74], [-5.72, 4.69, 31.84], [-1.16, 4.79, 30.61], [-2.88, 6.58, 30.59], [-4.62, 4.81, 29.53], [-5.68, 2.89, 64.53], [-7.18, 1.05, 63.49], [-0.18, 2.89, 63.35], [-4.43, 2.89, 62.37], [-5.8, 1.04, 61.31], [-1.85, 2.89, 61.48], [-1.06, 1.04, 59.96], [-7.39, 2.88, 59.61], [-3.98, 2.9, 58.57], [-2.5, 1.05, 57.69], [-6.89, 1.04, 57.42], [-1.07, 2.89, 56.38], [-5.42, 2.88, 56.45], [-8.24, 1.08, 55.24], [-3.84, 1.07, 55.3], [-6.77, 2.92, 54.27], [-2.41, 2.91, 53.99], [-0.93, 1.06, 53.12], [-6.46, 1.06, 51.89], [-3.93, 2.9, 51.85], [-3.03, 1.05, 50.4], [-7.96, 2.89, 50.06], [-0.65, 1.04, 49.07], [-4.9, 1.05, 48.59], [-6.55, 2.9, 47.85], [-2.17, 2.91, 47.09], [-8.09, 1.05, 46.92], [-3.71, 1.05, 46.16], [-5.35, 2.9, 45.43], [-0.85, 2.92, 44.94], [-2.29, 1.06, 43.95], [-7.23, 2.9, 43.62], [-6.33, 1.05, 42.16], [-3.8, 2.9, 42.12], [-0.57, 2.9, 40.9], [-7.85, 1.05, 40.02], [-3.48, 1.04, 39.75], [-6.42, 2.89, 38.71], [-2.02, 2.88, 38.78], [-4.83, 1.08, 37.56], [-0.44, 1.07, 37.63], [-3.37, 2.92, 36.59], [-7.75, 2.91, 36.32], [-6.28, 1.06, 35.45], [-2.78, 1.1, 34.47], [-0.41, 2.89, 33.99], [-8.3, 1.06, 32.5], [-4.09, 2.95, 32.54], [-5.65, 1.13, 31.94], [-1.09, 1.03, 30.44], [-2.83, 2.96, 29.79], [-4.51, 0.95, 29.71]], "relaxed_positions_A": [[-3.28, 6.39, 7.15], [-3.29, 2.84, 7.15], [-4.1, 4.25, 7.18], [-2.47, 4.25, 7.18], [-3.28, 1.24, 7.64], [-1.1, 5.04, 7.61], [-0.26, 0.55, 8.4], [-1.93, 0.55, 8.4], [-1.1, 6.38, 8.69], [-1.1, 2.72, 8.37], [-3.28, 4.65, 9.45], [-3.28, 1.08, 9.47], [-4.12, 6.91, 9.78], [-2.44, 6.91, 9.77], [-3.28, 2.53, 10.33], [-1.1, 6.22, 10.55], [-0.26, 3.22, 11.06], [-1.93, 3.23, 11.06], [-1.09, 4.79, 11.52], [-1.09, 1.03, 11.56], [-3.28, 6.37, 12.05], [-3.28, 2.6, 12.09], [-4.12, 4.16, 12.53], [-2.44, 4.16, 12.53], [-3.28, 1.13, 13.01], [-1.09, 4.82, 13.33], [-0.25, 0.46, 13.81], [-1.93, 0.46, 13.81], [-1.09, 6.3, 14.25], [-1.09, 2.67, 14.29], [-3.28, 4.72, 14.78], [-3.28, 1.09, 14.82], [-4.12, 6.93, 15.27], [-2.44, 6.93, 15.27], [-3.28, 2.57, 15.74], [-1.09, 6.27, 16.06], [-0.25, 3.23, 16.54], [-1.93, 3.23, 16.54], [-1.09, 4.79, 16.98], [-1.09, 1.03, 17.03], [-3.28, 6.37, 17.51], [-3.28, 2.6, 17.56], [-4.12, 4.16, 18.0], [-2.44, 4.16, 18.0], [-3.28, 1.13, 18.48], [-1.09, 4.82, 18.8], [-0.25, 0.46, 19.27], [-1.93, 0.46, 19.27], [-1.09, 6.3, 19.72], [-1.09, 2.67, 19.76], [-3.28, 4.72, 20.25], [-3.28, 1.09, 20.29], [-4.12, 6.93, 20.73], [-2.44, 6.93, 20.73], [-3.28, 2.57, 21.21], [-1.09, 6.27, 21.53], [-0.25, 3.23, 22.01], [-1.93, 3.23, 22.01], [-1.09, 4.79, 22.45], [-1.09, 1.03, 22.49], [-3.29, 6.35, 23.11], [-3.28, 2.62, 23.03], [-4.12, 4.17, 23.46], [-2.45, 4.17, 23.47], [-3.28, 1.18, 23.98], [-1.1, 4.85, 24.24], [-0.25, 0.48, 24.79], [-1.93, 0.5, 24.78], [-1.11, 6.3, 25.15], [-0.92, 2.75, 25.2], [-3.26, 4.73, 26.11], [-3.28, 1.06, 25.8], [-4.13, 6.91, 26.17], [-2.44, 6.93, 26.2], [-3.29, 2.4, 26.85], [-1.12, 6.19, 26.97], [-0.28, 3.17, 27.46], [-1.92, 3.12, 27.5], [-1.16, 4.58, 27.53], [-0.87, 0.95, 27.83], [-7.66, 6.39, 7.15], [-7.66, 2.84, 7.15], [-8.48, 4.25, 7.18], [-6.85, 4.25, 7.18], [-7.66, 1.24, 7.64], [-5.48, 5.04, 7.61], [-4.64, 0.55, 8.4], [-6.3, 0.55, 8.4], [-5.47, 6.38, 8.69], [-5.47, 2.72, 8.37], [-7.66, 4.65, 9.45], [-7.66, 1.08, 9.47], [-8.5, 6.91, 9.78], [-6.82, 6.91, 9.77], [-7.66, 2.53, 10.33], [-5.47, 6.22, 10.55], [-4.64, 3.22, 11.06], [-6.31, 3.23, 11.06], [-5.47, 4.79, 11.52], [-5.47, 1.03, 11.56], [-7.66, 6.37, 12.05], [-7.66, 2.6, 12.09], [-8.5, 4.16, 12.53], [-6.82, 4.16, 12.53], [-7.66, 1.13, 13.01], [-5.47, 4.82, 13.33], [-4.63, 0.46, 13.81], [-6.31, 0.46, 13.81], [-5.47, 6.3, 14.25], [-5.47, 2.67, 14.29], [-7.66, 4.72, 14.78], [-7.66, 1.09, 14.82], [-8.5, 6.93, 15.27], [-6.82, 6.93, 15.27], [-7.66, 2.57, 15.74], [-5.47, 6.27, 16.06], [-4.63, 3.23, 16.54], [-6.31, 3.23, 16.54], [-5.47, 4.79, 16.98], [-5.47, 1.03, 17.03], [-7.66, 6.37, 17.51], [-7.66, 2.6, 17.56], [-8.5, 4.16, 18.0], [-6.82, 4.16, 18.0], [-7.66, 1.13, 18.48], [-5.47, 4.82, 18.8], [-4.63, 0.46, 19.27], [-6.31, 0.46, 19.27], [-5.47, 6.3, 19.72], [-5.47, 2.67, 19.76], [-7.66, 4.72, 20.25], [-7.66, 1.09, 20.29], [-8.5, 6.93, 20.73], [-6.82, 6.93, 20.73], [-7.66, 2.57, 21.21], [-5.47, 6.27, 21.53], [-4.63, 3.23, 22.01], [-6.31, 3.23, 22.01], [-5.47, 4.79, 22.45], [-5.47, 1.03, 22.49], [-7.67, 6.34, 23.22], [-7.66, 2.64, 23.05], [-8.51, 4.18, 23.46], [-6.83, 4.2, 23.44], [-7.67, 1.18, 24.0], [-5.47, 4.85, 24.22], [-4.63, 0.5, 24.76], [-6.32, 0.47, 24.76], [-5.46, 6.3, 25.09], [-5.86, 2.76, 25.07], [-7.66, 5.03, 27.35], [-7.65, 1.05, 25.85], [-8.49, 6.85, 26.15], [-6.82, 6.82, 26.11], [-7.64, 2.48, 26.94], [-5.46, 6.18, 26.9], [-4.68, 3.15, 27.14], [-6.24, 3.22, 27.41], [-5.37, 4.67, 27.72], [-5.49, 1.01, 27.52], [-5.44, 6.58, 64.64], [-6.95, 4.73, 63.6], [0.05, 6.58, 63.46], [-4.19, 6.58, 62.48], [-5.57, 4.73, 61.42], [-1.61, 6.58, 61.59], [-0.83, 4.73, 60.07], [-7.16, 6.57, 59.72], [-3.74, 6.58, 58.68], [-2.27, 4.73, 57.8], [-6.65, 4.72, 57.53], [-0.83, 6.57, 56.49], [-5.19, 6.57, 56.56], [-8.0, 4.77, 55.35], [-3.61, 4.75, 55.41], [-6.54, 6.61, 54.37], [-2.17, 6.59, 54.1], [-0.69, 4.75, 53.23], [-6.23, 4.74, 52.0], [-3.69, 6.59, 51.96], [-2.79, 4.73, 50.51], [-7.73, 6.58, 50.16], [-0.42, 4.72, 49.18], [-4.67, 4.74, 48.7], [-6.31, 6.59, 47.96], [-1.93, 6.59, 47.2], [-7.85, 4.73, 47.03], [-3.47, 4.74, 46.27], [-5.12, 6.59, 45.54], [-0.61, 6.6, 45.04], [-2.06, 4.75, 44.06], [-6.99, 6.59, 43.72], [-6.1, 4.74, 42.27], [-3.56, 6.58, 42.23], [-0.34, 6.58, 41.0], [-7.62, 4.73, 40.12], [-3.25, 4.72, 39.86], [-6.18, 6.57, 38.82], [-1.78, 6.57, 38.89], [-4.6, 4.77, 37.67], [-0.2, 4.75, 37.74], [-3.13, 6.61, 36.7], [-7.52, 6.59, 36.43], [-6.04, 4.75, 35.56], [-2.67, 4.73, 34.49], [-0.22, 6.64, 34.13], [-8.25, 4.75, 32.66], [-4.2, 6.55, 32.74], [-5.64, 4.67, 31.8], [-1.09, 4.78, 30.72], [-2.8, 6.59, 30.58], [-4.5, 4.83, 29.48], [-5.44, 2.88, 64.64], [-6.95, 1.03, 63.6], [0.05, 2.88, 63.46], [-4.19, 2.88, 62.48], [-5.57, 1.03, 61.42], [-1.61, 2.88, 61.59], [-0.83, 1.03, 60.07], [-7.16, 2.87, 59.72], [-3.74, 2.89, 58.68], [-2.27, 1.04, 57.8], [-6.65, 1.03, 57.53], [-0.83, 2.88, 56.49], [-5.19, 2.87, 56.56], [-8.0, 1.07, 55.35], [-3.61, 1.06, 55.41], [-6.54, 2.91, 54.37], [-2.17, 2.9, 54.1], [-0.69, 1.05, 53.23], [-6.23, 1.04, 52.0], [-3.69, 2.89, 51.96], [-2.79, 1.04, 50.51], [-7.73, 2.88, 50.16], [-0.42, 1.02, 49.18], [-4.67, 1.04, 48.7], [-6.31, 2.89, 47.96], [-1.93, 2.9, 47.2], [-7.85, 1.04, 47.03], [-3.47, 1.04, 46.27], [-5.12, 2.89, 45.54], [-0.61, 2.91, 45.04], [-2.06, 1.05, 44.06], [-6.99, 2.89, 43.72], [-6.1, 1.04, 42.27], [-3.56, 2.89, 42.23], [-0.34, 2.89, 41.0], [-7.62, 1.04, 40.12], [-3.25, 1.03, 39.86], [-6.18, 2.88, 38.82], [-1.78, 2.87, 38.89], [-4.6, 1.07, 37.67], [-0.2, 1.06, 37.74], [-3.13, 2.91, 36.7], [-7.52, 2.9, 36.43], [-6.04, 1.05, 35.56], [-2.7, 1.09, 34.48], [-0.23, 2.87, 34.15], [-8.22, 1.07, 32.56], [-4.0, 2.96, 32.53], [-5.56, 1.13, 31.94], [-1.01, 1.02, 30.48], [-2.72, 2.98, 29.77], [-4.43, 0.97, 29.7]], "largest_force_eV_per_A": 0.069}, "notes_on_the_results": {"warnings": ["The slab of MgB₄ carries a field, by which its levels are put 0.22 eV higher at the interface than in its middle. The values are less sure for that.", "Alone, the slab of MgB₄ has states deep in its gap, as a face that isn't fully reconstructed does. Its bare levels, the dipole and the work may therefore be far from a real surface's, and so may the line-up where the crystals hardly bond.", "In₆S₇'s bare levels, and so the dipole, are those of its partly filled plane, and may be far from a real surface's. So may the line-up, where the crystals hardly bond.", "In r²SCAN's narrower gaps the two crystals' bands overlap, so charge that passes between them may make the offsets too small.", "The joined cell has rearranged, moving an atom of Mg in MgB₄ by 1.7 Å, and another search could end elsewhere.", "Alone, the slab of MgB₄ has rearranged, moving an atom of Mg by 1.4 Å. Its bare levels are that slab's, and the work is measured against it."], "why_null": "Values of bare_ionisation_energy_eV and bare_electron_affinity_eV that aren't known to be sound are left out."}, "run_times": ["structure search with the learned potential PET-MAD and D3 (264 atoms): 721 s on 16 vCPUs (AMD EPYC).", "r²SCAN+rVV10 potentials and edges of a bulk crystal in our DFT code, 2 runs (20 to 26 atoms): 4 to 20 s each on 16 vCPUs (AMD EPYC).", "HSE06 band edges of a bulk crystal in our DFT code (20 atoms): 6 s on 16 vCPUs (AMD EPYC).", "HSE06 band edges of a bulk crystal in our DFT code (26 atoms): 10 s on 60 vCPUs (AMD EPYC).", "r²SCAN+rVV10 relaxation of a slab in our DFT code, 3 runs (104 to 264 atoms): 143 to 834 s each on 16 vCPUs (AMD EPYC, Intel Xeon).", "r²SCAN+rVV10 single point of a slab in our DFT code (264 atoms): 260 s on 60 vCPUs (Intel Xeon).", "r²SCAN+rVV10 single point of a slab in our DFT code, 2 runs (104 to 160 atoms): 94 to 159 s each on 16 vCPUs (AMD EPYC, Intel Xeon).", "HSE06 band edges of MgB₄, at listed points and over the zone, in our DFT code (20 atoms): 13 s on 16 vCPUs (AMD EPYC).", "HSE06 band edges of In₆S₇, at listed points and over the zone, in our DFT code (26 atoms): 32 s on 16 vCPUs (AMD EPYC)."]}